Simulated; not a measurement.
{"material": "P-3m1 ZrSe₂(0001) on P4₂/mnm CoF₂(100)", "family": "junctions of semiconductors and insulators", "design": {"substrate": "CoF2", "film": "ZrSe2", "fit": 1}, "method": "One abrupt interface between two stoichiometric slabs in vacuum, at 0 K, with the film strained to the substrate. Indices are on the axes of each space group's standard setting. Each crystal was relaxed beforehand in r²SCAN+rVV10 in VASP. The learned potential PET-MAD ranked its faces and endings, and with D3 chose the arrangement, and but for magnetic metals and some other magnets set the film's thinning and inner displacements and each slab's far face, which DFT holds as they are. r²SCAN+rVV10 in our DFT code (PAW, 480 eV, dipole correction) relaxed up to 6 Å on each side of the interface, and the same atoms of each slab alone, for up to three pairs of endings. The values are those of the pair with the highest work of separation less the cost of its two cuts, which is the potential's less what the bare slabs gain in DFT. Band edges are those of the unstrained bulk crystals in HSE06, plus any spin–orbit shift from r²SCAN in VASP, lined up by the atoms' potentials in each slab's middle, and followed to the interface along any field there.", "check_against_measurements": {"summary": "The valence offsets were compared with published measurements on 103 pairs, whatever face was measured, and the conduction offsets on 40, many of them derived from measured gaps. They were 0.91 and 0.93 eV off (root mean square). Half of the valence offsets were within 0.38 eV, but 19 missed by over 1 eV, and the worst by 3.9 eV. Sorted afterwards, those with a face that is said to be made neutral by a partly filled plane, or with a warning of a field, did no better than predicting no change, and those with a gap of over 6 eV were about 1.2 eV off. The work and the dipole are unchecked. About a fifth of the library was added after this comparison: most of its magnets, ordered alloys and semimetals, every crystal of over 24 atoms, and those with Pr, Nd or a noble gas.", "properties": {"valence offset": {"bar": "missed, with a mean error in a change of 0.92 eV, against a bar of 0.35 and 1.76 for predicting no change", "least_change_taken_as_resolved": "0.95 eV"}, "conduction offset": {"bar": "missed, with a mean error in a change of 0.70 eV, against a bar of 0.35 and 1.42 for predicting no change", "least_change_taken_as_resolved": "0.95 eV"}}}, "warnings": ["HSE06 can miss a magnet's gap by over 1 eV. It makes those of iron(III)'s and chromium(III)'s oxides too wide, and those of manganese(II)'s compounds too narrow.", "Nothing tests how far the two crystals would react in time, or whether this interface could be grown. Other faces, endings or oxygen contents can give very different values."], "caution": "Some of these results are doubtful; see the notes after them.", "substrate": {"formula": "CoF2", "space_group": "P4_2/mnm", "lattice_lengths_A": [4.632, 4.632, 3.179], "face": "(100)", "cells_in_the_ending": 1, "outer_planes_before_relaxing": "F, Co at 0.9 Å, F at 1.8 Å, F at 2.3 Å", "on_the_relaxed_bare_face": "each element's outermost atom lies at a depth of 0.0 Å for F and 1.0 Å for Co", "space_group_note": "The group is that without the spins. The cell was relaxed in a magnetic order of lower symmetry.", "hse06_gap_eV": 4.97, "r2scan_rvv10_gap_without_spin_orbit_coupling_eV": 1.71, "spin_orbit_coupling_included": false, "bare_ionisation_energy_eV": 8.06, "bare_electron_affinity_eV": 3.09}, "film": {"formula": "ZrSe2", "space_group": "P-3m1", "lattice_lengths_A": [3.796, 3.796, 6.192], "face": "(0001)", "cells_in_the_ending": 1, "outer_planes_before_relaxing": "Se, Zr at 1.6 Å", "on_the_relaxed_bare_face": "each element's outermost atom lies at a depth of 0.0 Å for Se and 1.6 Å for Zr", "note": "The lattice lengths are the unstrained crystal's, and the bare levels the strained film's.", "hse06_gap_eV": 0.85, "r2scan_rvv10_gap_without_spin_orbit_coupling_eV": 0.6, "spin_orbit_coupling_included": true, "bare_ionisation_energy_eV": 5.82, "bare_electron_affinity_eV": 4.98}, "fit": "5 cells of ZrSe₂(0001) on 4 of CoF₂(100), with [1-100] along [001], in 58.9 Å² and 156 atoms; the film is strained by −2.4% and −3.3% in the plane and +3.1% along its normal", "values": {"valence_offset_eV": 2.0, "conduction_offset_eV": -2.12, "work_of_separation_J_per_m2": 0.26, "shortest_distance_across_A": 3.07, "interface_dipole_eV": -0.23, "alignment": "straddling (type I), with the lower conduction edge in ZrSe₂ and the higher valence edge in ZrSe₂"}, "standard_errors": {}, "definitions": {"valence_offset_eV": "The film's valence edge less the substrate's.", "conduction_offset_eV": "The film's conduction edge less the substrate's.", "work_of_separation_J_per_m2": "The energy to part the interface into two relaxed slabs, with the film still strained.", "shortest_distance_across_A": "The shortest distance between an atom of the substrate and one of the film.", "interface_dipole_eV": "How far joining raises the film's levels against the substrate's, from where a common vacuum level puts them."}, "search": ["the learned potential PET-MAD, with D3's dispersion, relaxed 32 placings, and has a work of separation of 0.29 J/m² for this one", "CoF₂ ends, before relaxing and in one cell of its face, in F, Co at 0.9 Å, F at 1.8 Å, F at 2.3 Å", "ZrSe₂ ends, before relaxing and in one cell of its face, in Se, Zr at 1.6 Å", "the potential has no spin, and was given Zn in place of Co"], "other_endings": [], "bonding": "shortest distance across 3.07 Å (Se–F, the film's atom first); contacts within 1.17 times their covalent radii and 0.7 Å of both atoms' shortest: none", "magnetism": ["bulk CoF₂ is antiferromagnetic, with 2.7 µB on Co, which came lowest from 7 collinear starts in VASP's r²SCAN before it was relaxed; longer and non-collinear orders weren't tried, and the real crystal's may differ", "in our DFT code's spheres, which differ from VASP's, its magnetic atoms nearest the interface have 2.5 µB on Co, against 2.5 µB on Co at the bare face; inside the slab they have 2.6 µB on Co", "CoF₂'s cells are counted as magnetic ones, and its slab's moments needn't cancel", "with spins started as in the bulk, the joined cell has 0.0 µB, and its parts 0.0"], "moments_of_the_structures_atoms_bohr_magnetons": [-0.09, -2.53, -0.01, 0.02, 2.58, 0.02, -0.02, -2.58, -0.02, 0.02, 2.58, 0.02, -0.02, -2.58, -0.02, 0.02, 2.58, 0.02, -0.02, -2.59, -0.02, 0.01, 2.54, 0.09, -0.09, -2.53, -0.01, 0.02, 2.58, 0.02, -0.02, -2.58, -0.02, 0.02, 2.58, 0.02, -0.02, -2.58, -0.02, 0.02, 2.58, 0.02, -0.02, -2.59, -0.02, 0.01, 2.54, 0.09, -0.09, -2.53, -0.01, 0.02, 2.58, 0.02, -0.02, -2.58, -0.02, 0.02, 2.58, 0.02, -0.02, -2.58, -0.02, 0.02, 2.58, 0.02, -0.02, -2.59, -0.02, 0.01, 2.54, 0.09, -0.09, -2.53, -0.01, 0.02, 2.58, 0.02, -0.02, -2.58, -0.02, 0.02, 2.58, 0.02, -0.02, -2.58, -0.02, 0.02, 2.58, 0.02, -0.02, -2.59, -0.02, 0.01, 2.54, 0.09, 0.0, 0.0, -0.0, 0.0, 0.0, 0.0, 0.0, 0.0, 0.0, 0.0, 0.0, 0.0, -0.0, 0.0, 0.0, 0.0, 0.0, 0.0, 0.0, 0.0, 0.0, 0.0, 0.0, 0.0, 0.0, 0.0, 0.0, 0.0, 0.0, 0.0, 0.0, 0.0, 0.0, 0.0, 0.0, 0.0, 0.0, 0.0, 0.0, 0.0, 0.0, 0.0, 0.0, 0.0, 0.0, 0.0, 0.0, 0.0, -0.0, 0.0, -0.0, 0.0, 0.0, 0.0, 0.0, 0.0, 0.0, 0.0, 0.0, 0.0], "structure": {"cell_A": [[-6.358, 0.0, 0.0], [-3.179, -9.263, 0.0], [0.0, 0.0, 56.0]], "symbols": "F Co F F Co F F Co F F Co F F Co F F Co F F Co F F Co F F Co F F Co F F Co F F Co F F Co F F Co F F Co F F Co F F Co F F Co F F Co F F Co F F Co F F Co F F Co F F Co F F Co F F Co F F Co F F Co F F Co F F Co F F Co F F Co F Se Zr Se Se Zr Se Se Zr Se Se Zr Se Se Zr Se Se Zr Se Se Zr Se Se Zr Se Se Zr Se Se Zr Se Se Zr Se Se Zr Se Se Zr Se Se Zr Se Se Zr Se Se Zr Se Se Zr Se Se Zr Se Se Zr Se Se Zr Se", "substrate_atoms": 96, "positions_from_the_learned_potential_A": [[-6.36, -2.94, 6.55], [-4.77, -2.36, 7.5], [-6.36, -1.3, 8.38], [-4.77, -3.67, 9.0], [-3.18, -9.26, 9.88], [-4.77, -0.93, 10.78], [-6.36, -3.24, 11.31], [-4.77, -2.32, 12.22], [-6.36, -1.41, 13.13], [-4.77, -3.72, 13.63], [-0.0, -0.0, 14.54], [-4.77, -0.91, 15.45], [-6.36, -3.23, 15.94], [-4.77, -2.32, 16.85], [-6.36, -1.41, 17.76], [-4.77, -3.72, 18.26], [0.0, 0.0, 19.17], [-4.77, -0.92, 20.08], [-6.36, -3.26, 20.63], [-4.77, -2.31, 21.49], [-6.35, -1.35, 22.38], [-4.76, -3.59, 23.03], [-6.36, -4.65, 23.86], [-4.78, -0.67, 24.82], [-3.18, -2.94, 6.55], [-1.59, -2.36, 7.5], [-3.18, -1.3, 8.38], [-1.59, -3.67, 9.0], [-6.36, -9.26, 9.88], [-1.59, -0.93, 10.78], [-3.18, -3.24, 11.31], [-1.59, -2.32, 12.22], [-3.18, -1.41, 13.13], [-1.59, -3.72, 13.63], [-3.18, -0.0, 14.54], [-1.59, -0.91, 15.45], [-3.18, -3.23, 15.94], [-1.59, -2.32, 16.85], [-3.18, -1.41, 17.76], [-1.59, -3.72, 18.26], [-3.18, 0.0, 19.17], [-1.59, -0.92, 20.08], [-3.17, -3.26, 20.63], [-1.59, -2.31, 21.5], [-3.18, -1.35, 22.38], [-1.6, -3.59, 23.04], [-3.19, -4.66, 23.87], [-1.59, -0.69, 24.8], [-6.36, -7.57, 6.55], [-4.77, -6.99, 7.5], [-6.36, -5.93, 8.38], [-4.77, -8.3, 9.0], [-6.36, -4.63, 9.88], [-4.77, -5.56, 10.78], [-6.36, -7.87, 11.31], [-4.77, -6.95, 12.22], [-6.36, -6.04, 13.13], [-4.77, -8.35, 13.63], [-6.36, -4.63, 14.54], [-4.77, -5.54, 15.45], [-6.36, -7.86, 15.94], [-4.77, -6.95, 16.85], [-6.36, -6.04, 17.76], [-4.77, -8.35, 18.26], [-6.36, -4.63, 19.17], [-4.77, -5.56, 20.08], [-6.36, -7.89, 20.64], [-4.77, -6.95, 21.51], [-6.36, -5.98, 22.39], [-4.77, -8.22, 23.06], [-3.18, -0.05, 23.86], [-4.79, -5.24, 24.85], [-3.18, -7.57, 6.55], [-7.95, -6.99, 7.5], [-3.18, -5.93, 8.38], [-7.95, -8.3, 9.0], [-3.18, -4.63, 9.88], [-7.95, -5.56, 10.78], [-3.18, -7.87, 11.31], [-7.95, -6.95, 12.22], [-3.18, -6.04, 13.13], [-7.95, -8.35, 13.63], [-3.18, -4.63, 14.54], [-7.95, -5.54, 15.45], [-3.18, -7.86, 15.94], [-7.95, -6.95, 16.85], [-3.18, -6.04, 17.76], [-7.95, -8.35, 18.26], [-3.18, -4.63, 19.17], [-7.95, -5.56, 20.08], [-3.18, -7.89, 20.64], [-7.95, -6.94, 21.51], [-3.19, -5.99, 22.4], [-7.94, -8.23, 23.05], [-6.36, -0.04, 23.87], [-7.95, -5.29, 24.81], [-5.28, -4.71, 49.45], [-4.23, -2.86, 47.84], [-6.35, -2.85, 46.23], [-5.3, -4.72, 43.25], [-4.24, -2.87, 41.63], [-6.36, -2.87, 40.01], [-5.3, -4.72, 36.86], [-4.24, -2.87, 35.24], [-6.36, -2.87, 33.62], [-5.3, -4.71, 30.61], [-4.24, -2.87, 28.99], [-6.37, -2.86, 27.35], [-8.46, -6.56, 49.45], [-7.41, -4.72, 47.84], [-3.17, -4.71, 46.23], [-8.48, -6.58, 43.25], [-7.42, -4.72, 41.63], [-3.18, -4.72, 40.01], [-8.48, -6.58, 36.86], [-7.42, -4.72, 35.24], [-3.18, -4.72, 33.62], [-8.48, -6.57, 30.6], [-7.41, -4.73, 28.98], [-3.19, -4.71, 27.4], [-5.28, -1.0, 49.45], [-7.41, -8.42, 47.84], [-3.17, -8.41, 46.23], [-5.3, -1.02, 43.25], [-7.42, -8.43, 41.63], [-3.18, -8.43, 40.01], [-5.3, -1.02, 36.86], [-7.42, -8.43, 35.24], [-3.18, -8.43, 33.62], [-5.3, -1.0, 30.6], [-7.41, -8.43, 28.98], [-3.19, -8.42, 27.37], [-5.28, -8.42, 49.45], [-4.23, -6.57, 47.84], [-6.35, -6.56, 46.23], [-5.3, -8.43, 43.25], [-4.24, -6.58, 41.63], [-6.36, -6.58, 40.01], [-5.3, -8.43, 36.86], [-4.24, -6.58, 35.24], [-6.36, -6.58, 33.62], [-5.3, -8.42, 30.6], [-4.24, -6.57, 28.98], [-6.37, -6.56, 27.37], [-2.1, -2.86, 49.45], [-1.05, -1.01, 47.84], [-3.17, -1.0, 46.23], [-2.12, -2.87, 43.25], [-1.06, -1.02, 41.63], [-3.18, -1.02, 40.01], [-2.12, -2.87, 36.86], [-1.06, -1.02, 35.24], [-3.18, -1.02, 33.62], [-2.12, -2.86, 30.6], [-1.05, -1.02, 28.98], [-3.19, -1.01, 27.4]], "relaxed_positions_A": [[-6.36, -2.94, 6.55], [-4.77, -2.36, 7.5], [-6.36, -1.3, 8.38], [-4.77, -3.67, 9.0], [-3.18, -9.26, 9.88], [-4.77, -0.93, 10.78], [-6.36, -3.24, 11.31], [-4.77, -2.32, 12.22], [-6.36, -1.41, 13.13], [-4.77, -3.72, 13.63], [0.0, 0.0, 14.54], [-4.77, -0.91, 15.45], [-6.36, -3.23, 15.94], [-4.77, -2.32, 16.85], [-6.36, -1.41, 17.76], [-4.77, -3.72, 18.26], [0.0, 0.0, 19.17], [-4.77, -0.93, 20.06], [-6.36, -3.25, 20.62], [-4.77, -2.3, 21.5], [-6.36, -1.33, 22.37], [-4.76, -3.6, 23.02], [-6.36, -4.65, 23.87], [-4.78, -0.72, 24.79], [-3.18, -2.94, 6.55], [-1.59, -2.36, 7.5], [-3.18, -1.3, 8.38], [-1.59, -3.67, 9.0], [-6.36, -9.26, 9.88], [-1.59, -0.93, 10.78], [-3.18, -3.24, 11.31], [-1.59, -2.32, 12.22], [-3.18, -1.41, 13.13], [-1.59, -3.72, 13.63], [-3.18, 0.0, 14.54], [-1.59, -0.91, 15.45], [-3.18, -3.23, 15.94], [-1.59, -2.32, 16.85], [-3.18, -1.41, 17.76], [-1.59, -3.72, 18.26], [-3.18, 0.0, 19.17], [-1.59, -0.93, 20.06], [-3.18, -3.25, 20.62], [-1.59, -2.3, 21.5], [-3.18, -1.33, 22.36], [-1.6, -3.6, 23.03], [-3.18, -4.67, 23.88], [-1.59, -0.73, 24.77], [-6.36, -7.57, 6.55], [-4.77, -6.99, 7.5], [-6.36, -5.93, 8.38], [-4.77, -8.3, 9.0], [-6.36, -4.63, 9.88], [-4.77, -5.56, 10.78], [-6.36, -7.87, 11.31], [-4.77, -6.95, 12.22], [-6.36, -6.04, 13.13], [-4.77, -8.35, 13.63], [-6.36, -4.63, 14.54], [-4.77, -5.54, 15.45], [-6.36, -7.86, 15.94], [-4.77, -6.95, 16.85], [-6.36, -6.04, 17.76], [-4.77, -8.35, 18.26], [-6.36, -4.63, 19.17], [-4.77, -5.56, 20.07], [-6.36, -7.89, 20.63], [-4.77, -6.94, 21.51], [-6.36, -5.96, 22.36], [-4.78, -8.22, 23.04], [-3.19, -0.04, 23.87], [-4.79, -5.32, 24.79], [-3.18, -7.57, 6.55], [-7.95, -6.99, 7.5], [-3.18, -5.93, 8.38], [-7.95, -8.3, 9.0], [-3.18, -4.63, 9.88], [-7.95, -5.56, 10.78], [-3.18, -7.87, 11.31], [-7.95, -6.95, 12.22], [-3.18, -6.04, 13.13], [-7.95, -8.35, 13.63], [-3.18, -4.63, 14.54], [-7.95, -5.54, 15.45], [-3.18, -7.86, 15.94], [-7.95, -6.95, 16.85], [-3.18, -6.04, 17.76], [-7.95, -8.35, 18.26], [-3.18, -4.63, 19.17], [-7.95, -5.56, 20.07], [-3.18, -7.88, 20.62], [-7.95, -6.94, 21.51], [-3.18, -5.97, 22.37], [-7.95, -8.23, 23.04], [-6.36, -0.03, 23.89], [-7.94, -5.35, 24.78], [-5.27, -4.71, 49.46], [-4.22, -2.86, 47.85], [-6.34, -2.85, 46.24], [-5.29, -4.72, 43.25], [-4.23, -2.87, 41.63], [-6.35, -2.87, 40.01], [-5.29, -4.72, 36.87], [-4.23, -2.87, 35.25], [-6.35, -2.87, 33.63], [-5.3, -4.72, 30.59], [-4.24, -2.86, 28.99], [-6.36, -2.87, 27.34], [-8.45, -6.56, 49.46], [-7.4, -4.71, 47.85], [-3.16, -4.7, 46.24], [-8.47, -6.57, 43.25], [-7.41, -4.72, 41.63], [-3.17, -4.72, 40.01], [-8.47, -6.57, 36.87], [-7.41, -4.72, 35.25], [-3.17, -4.72, 33.63], [-8.48, -6.57, 30.59], [-7.41, -4.72, 28.97], [-3.19, -4.71, 27.38], [-5.27, -1.0, 49.46], [-7.4, -8.42, 47.85], [-3.16, -8.41, 46.24], [-5.29, -1.01, 43.25], [-7.41, -8.42, 41.63], [-3.17, -8.42, 40.01], [-5.29, -1.01, 36.87], [-7.41, -8.42, 35.25], [-3.17, -8.42, 33.63], [-5.31, -1.01, 30.59], [-7.41, -8.42, 28.98], [-3.18, -8.42, 27.34], [-5.27, -8.41, 49.46], [-4.22, -6.57, 47.85], [-6.34, -6.56, 46.24], [-5.29, -8.42, 43.25], [-4.23, -6.57, 41.63], [-6.35, -6.57, 40.01], [-5.29, -8.42, 36.87], [-4.23, -6.57, 35.25], [-6.35, -6.57, 33.63], [-5.29, -8.42, 30.59], [-4.24, -6.57, 28.97], [-6.37, -6.58, 27.36], [-2.09, -2.85, 49.46], [-1.04, -1.01, 47.85], [-3.16, -1.0, 46.24], [-2.11, -2.87, 43.25], [-1.05, -1.01, 41.63], [-3.17, -1.01, 40.01], [-2.11, -2.87, 36.87], [-1.05, -1.01, 35.25], [-3.17, -1.01, 33.63], [-2.11, -2.86, 30.59], [-1.06, -1.01, 28.97], [-3.19, -1.02, 27.39]], "largest_force_eV_per_A": 0.054}, "notes_on_the_results": {"warnings": ["In the slab of ZrSe₂, the elements' potentials have shifted from the bulk's by amounts that differ by 0.30 eV, and their mean places its edges.", "CoF₂'s d shells can be filled in several ways of nearly equal energy, and no lower one was sought, in the bulk or in a slab. Its gap and the work are less sure for that."]}, "run_times": ["structure search with the learned potential PET-MAD and D3 (156 atoms): 312 s on 16 vCPUs (AMD EPYC).", "r²SCAN+rVV10 potentials and edges of a bulk crystal in our DFT code, 2 runs (3 to 6 atoms): 6 s each on 16 vCPUs (AMD EPYC).", "HSE06 band edges of a bulk crystal in our DFT code, 2 runs (3 to 6 atoms): 7 to 8 s each on 16 vCPUs (AMD EPYC).", "r²SCAN+rVV10 relaxation of a slab in our DFT code, 3 runs (60 to 156 atoms): 40 to 2,616 s each on 16 vCPUs (AMD EPYC).", "r²SCAN+rVV10 single point of a slab in our DFT code, 3 runs (60 to 156 atoms): 41 to 883 s each on 16 vCPUs (AMD EPYC, Intel Xeon)."]}